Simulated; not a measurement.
{"reaction": "Sn(NH2)Cl + NH3 → Sn(NH2)2 + HCl", "what": "Protolysis in the gas: the NH2 of NH3 takes the place of Cl on Sn, and that leaves with its H.", "about": "One reaction of two uncharged molecules in the gas. The first is a precursor for atomic layer or chemical vapour deposition, a fragment of one or the product of its earlier exchanges, and the other a co-reactant, etchant, by-product or radical that it may meet. Such reactions run where doses overlap, and are only analogues of those on a surface. The reaction was listed by rule, so the same pair may react faster in another way, and its molecules may never have been made. Each is taken as a monomer, though some, such as BH3 and many of Al's, dimerise. Formulas show which atoms are joined, and no multiple bonds.", "method": {"program": "PySCF 2.15.1, in Gaussian basis sets with density fitting. Elements beyond Kr have scalar-relativistic core potentials, and lighter ones no relativity.", "search": "The learned potential OrbMol-v2 searched each molecule's shapes, conformers and spins. It sought the path from random guesses with the bonds half made, and by drawing the free molecules together, and followed each saddle down on both sides. Isomers of one complex are taken to interconvert freely.", "structures": "The lowest few forms of each molecule and the lowest path's saddles were relaxed in ωB97X-D3(BJ), in def2-TZVP with def2-SVP on C and H. So were that path's intermediates, and the reactants' complex and the deepest one where the potential binds them by over 34 kJ/mol, in one whole spin. That functional also gave the harmonic vibrations (by finite differences), the dipoles, the Mayer bond orders and the Hirshfeld charges, whose free atoms are spherical, spin-restricted Hartree–Fock ones.", "energies": "Single points on those structures in def2-TZVPD, with no counterpoise correction. ωB97M-V is the main method, and each molecule has the spin that is lowest in it. Open shells are unrestricted, and so is a singlet saddle, pair's complex or molecule with a partly filled d shell, where ωB97X-D3(BJ) finds that lower. Those states were tested for stability only in that functional, from which the others start. The d⁰ molecules of Cr, Ru and Os were tested too, unless a doubt says otherwise, but are taken as open shells only where all four functionals prefer that by 8 kJ/mol or more, since exact exchange favours it. Other singlet molecules are restricted and untested. r²SCAN has no exact exchange, and usually puts barriers too low. Spin–orbit coupling is left out, but for the levels of free O, OH and halogen atoms, which are from separate first-order PBE0 runs in our DFT code.", "CCSD(T)": "On restricted Hartree–Fock orbitals with a frozen core, in def2-TZVPP, plus MP2's change on going to def2-QZVPP. It isn't extrapolated to a complete basis. Transition metals' outer s and p shells, and the d shells of Ga to Br and In to I, are correlated in these valence bases with no counterpoise correction, which overbinds their saddles and complexes (by up to 26 kJ/mol, or 39%, in a few tests in MP2).", "thermal_terms": "Ideal gases at 1 bar, of rigid rotors with unscaled harmonic vibrations, each in one conformer. The entropy of modes under about 100 cm⁻¹ is damped by Grimme's formula. All the methods share these terms.", "rates": "Transition-state theory from the free reactants over each saddle, with Eckart's tunnelling. That is in series with their meeting, as hard spheres 5 Å across, and with the products' parting, by detailed balance with such a meeting (or for a single product, with its falling apart at kT/h). They're forward rates, in the limit of high pressure, with any complex in a steady state. An error of 10 kJ/mol changes one eightfold at 300 °C. The shared entropies' error can be tenfold too, and isn't in the spread."}, "known_errors": ["Against measurements on small molecules, ωB97M-V missed three of our five marks. Its reaction enthalpies are off by 7 kJ/mol on average (8%) in 27 cases with no transition metal, which passed, and by 20 (24%) in 14 with one, which missed. Its 16 rates of abstraction are off threefold on average, which passed. Its 12 other rates are off twentyfold, and their changes between like cases by 106%, which missed. The worst are its only two of transition metals: Ti(NMe2)4 with NH3 is ten million times too slow, for no known reason, and Fe(CO)4 with H2, which changes spin, 20,000 times too fast. Its 20 activation energies are off by 7 kJ/mol (42%), which missed. In that order CCSD(T), which lacks that Ti case, is off by 6%, 16%, elevenfold, eightfold and 21%. Four more cases have no calculated rate. Nearly all the rates are of silanes and germanes, and none is of Mo, W, Ru, Rh or Ir, nor of an exchange between centres, a silylation, an addition to an oxo or a transfer of O.", "In 47 random cases with a rate, most of them small, a separate search from other random starts gave one over ten times higher in 1 (2%), by 300,000 times, and over ten times lower in 2.", "DFT refines only the potential's lowest saddle for a stage, unless that fails. "], "molecules": {"Sn(NH2)Cl": {"spin": "singlet", "reacting_bonds": ["Sn–Cl 2.37 Å, order 0.93"], "charges_e": ["Sn +0.43"], "dipole_D": 3.19, "symmetry_number": 1}, "NH3": {"spin": "singlet", "reacting_bonds": ["H–N 1.01 Å, order 1.00"], "dipole_D": 1.7, "symmetry_number": 3}, "Sn(NH2)2": {"spin": "singlet", "reacting_bonds": ["Sn–N 2.01 Å, order 0.95"], "charges_e": ["Sn +0.38"], "dipole_D": 0.54, "symmetry_number": 2}, "HCl": {"spin": "singlet", "reacting_bonds": ["H–Cl 1.28 Å, order 0.99"], "dipole_D": 1.26, "symmetry_number": 1}}, "reaction_enthalpy_at_298_K_kJ_mol": {"ωB97M-V": 100.1, "PW6B95-D3(BJ)": 106.3, "PBE0-D3(BJ)": 104.5, "r²SCAN-D4": 103.5, "CCSD(T)": 97.3, "range": "9.0 kJ/mol, 9% of their mean size", "signs": "agree"}, "of_which_zero_point_kJ_mol": -10.8, "reaction_entropy_at_298_K_J_mol_K": -6.4, "ωB97M-V_reaction_free_energy_at_1_bar_kJ_mol": {"100 °C": 102.4, "200 °C": 102.6, "300 °C": 102.6, "400 °C": 102.4}, "paths": [{"whole_spin": "singlet", "tries": 72, "path": "The lowest found. A lower one may exist.", "stages": [{"no_barrier": "On the potential the free products can fall together into the reactants' complex with no barrier. ωB97X-D3(BJ) single points at 21 places on that approach, from +0 to -193 kJ/mol over those molecules in their lowest spins, show none over 4 kJ/mol, though one between two of them wouldn't show, and that functional and basis tend to bind more than ωB97M-V does."}], "lowest_complexes_found": [{"what": "the reactants' complex", "enthalpy_over_the_free_reactants_at_298_K_kJ_mol": {"ωB97M-V": -62.3, "PW6B95-D3(BJ)": -57.3, "PBE0-D3(BJ)": -63.4, "r²SCAN-D4": -63.0, "range": "6.1 kJ/mol, 10% of their mean size", "signs": "agree"}, "entropy_at_298_K_J_mol_K": -131.2, "parting": ["Sn–Cl 2.43 Å, order 0.82", "H–N 1.02 Å, order 0.96"], "forming": ["Sn–N 2.38 Å, order 0.34", "H–Cl 2.77 Å, order 0.03"], "charge_on_the_first_reactants_atoms_e": -0.23}]}], "rates": {"no_saddle": "The methods enter only by the reaction's free energy, so their agreement says nothing of the rate's error.", "°C": [100, 200, 300, 400], "log10_rate_constant_cm3_per_molecule_and_s": {"ωB97M-V": [-23.7, -20.7, -18.6, -17.2], "PW6B95-D3(BJ)": [-24.6, -21.3, -19.2, -17.7], "PBE0-D3(BJ)": [-24.3, -21.2, -19.0, -17.5], "r²SCAN-D4": [-24.2, -21.0, -19.0, -17.5], "CCSD(T)": [-23.3, -20.4, -18.4, -17.0], "range": [1.3, 0.9, 0.8, 0.7]}, "ωB97M-V_log10_chance_per_collision": [-14.5, -11.5, -9.5, -8.1], "ωB97M-V_limited_at_300_°C_by": "the products' parting, so this is only a ceiling, and the need to line up can make the real rate far lower"}, "run_times": ["search over shapes, conformers and spins, with the learned potential OrbMol-v2, 4 runs (2 to 7 atoms): 10 to 22 s each on 4 vCPUs (AMD EPYC, Intel Xeon).", "ωB97X-D3(BJ) relaxations and vibrations, and single points in four functionals, in PySCF, 4 runs (2 to 7 atoms): 8 to 207 s each on 4 vCPUs (AMD EPYC, Intel Xeon).", "search for a reaction's path, with the learned potential OrbMol-v2 (9 atoms): 179 s on 16 vCPUs (AMD EPYC).", "ωB97X-D3(BJ) single points along a path, in PySCF (9 atoms): 203 s on 8 vCPUs (AMD EPYC).", "ωB97X-D3(BJ) relaxation of a complex, its vibrations, and single points in four functionals, in PySCF (9 atoms): 224 s on 8 vCPUs (AMD EPYC).", "CCSD(T) in a triple-zeta basis, and MP2 in that and a quadruple-zeta one, in PySCF, 3 runs (2 to 5 atoms): 4 to 97 s each on 4 vCPUs (AMD EPYC, Intel Xeon).", "CCSD(T) in a triple-zeta basis, and MP2 in that and a quadruple-zeta one, in PySCF (7 atoms): 55 s on 8 vCPUs (AMD EPYC)."]}